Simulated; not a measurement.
{"property": "nucleation of a metal on a surface: a small cluster, flat against heaped", "metal": "Bi", "atoms": 4, "substrate": "β-Si₃N₄(10-10) with 4.5 NH₂ and 4.5 NH per nm²", "series": ["Bi clusters on β-Si₃N₄(10-10) with 4.5 NH₂ and 4.5 NH per nm², by the number of atoms", "Clusters of 4 atoms on β-Si₃N₄(10-10) with 4.5 NH₂ and 4.5 NH per nm², by the metal", "Clusters of 4 Bi atoms, by the substrate"], "slab": "The slab was cut from the bulk crystal, with six planes of Si. Its lowest layers are held at the bulk's places, and their cut bonds are capped with H. Its top was annealed with the learned potential PET-MAD-S 1.6, and r²SCAN+rVV10 then chose among several forms. Its cell has 120 atoms.", "method": "Plane-wave PAW DFT, with a dipole correction, a 2×2 k-mesh and 0.03 eV of Gaussian smearing, from which the energies are extrapolated to none. r²SCAN+rVV10 (cutoff 510 eV) chose the structures. PBEsol (510 eV) and rev-vdW-DF2 (510 eV) relaxed those again wherever they give a value, with no wider search. All are on r²SCAN+rVV10's lattice. HSE06+D3(BJ) (510 eV) gives single points on r²SCAN+rVV10's structures. In the DFT code each final energy had a search for lower electronic states with collinear spins, which doesn't try every magnetic order. There is no spin–orbit, zero-point or thermal term, and no vibrations were calculated. The free atom is in each method's lowest state, which needn't be the real atom's.", "search": "The learned potentials PET-MAD-S v1.6.0 and PET-OMat-S v1.0.0 (with D3) and a third one relaxed 450 random, grown and altered starts, and any that split or came within 4.3 Å of its periodic image was dropped. r²SCAN+rVV10 at 450 eV on a 1×1 k-mesh shifted off Γ began to relax 16 of their low structures, and went on with 6, of which 2 had the full settings. A potential also chose some of the relaxations' steps, but every structure here ends on DFT's own forces (at most 0.06 eV/Å, or 0.08 in the other relaxed methods).", "definitions": "A cluster is heaped if an atom sits on top of others, or stands over 1.2 Å above one and clearly further from the slab, so an upright one counts. Any other is called flat, and can be tilted, puckered or even three-dimensional. Either may be a saddle. One under which a bond of the slab has parted counts apart, as reacted. Reactions, alloying and defects weren't searched for. But for their difference, the energies are of the lower of flat and heaped, and a positive binding is a gain.", "known_errors": "This method missed our own marks against measurements. In r²SCAN+rVV10, dimers' binding on metals had a median error of 47% (0.09 eV; always guessing the measured median gives 34%), too strong in 6 of 14, with the right sign in 10 of 11 changes over 0.1 eV. Lone atoms' binding, nearly all on metals, had a median error of 26% (0.53 eV; always guessing the measured median gives 15%), too strong in 21 of 26, with the right sign in 48 of 62 changes over 0.1 eV. Whether the flat cluster of six is the lower gave the observed wetting in 50 of 59 pairs, and wrongly said 'wets' in 9 and 'does not wet' in 0, while guessing that metals alone are wetted gets 50. No nitride, silica or passivated face was among these. A search of twice the effort from another seed, on 25 random pairs of this sort, ended over 0.1 eV lower for 8 of 129 structures and as much higher for 1 (by at most 1.2 eV, or 11% of that one's binding against free atoms). It found 6 forms that the first hadn't, and missed 3. With a denser mesh (and a metal one layer thicker) or a wider sheet, the binding per atom of 12 clusters of four against free atoms moved by at most 0.09 eV (2%). Heaped less flat moved by at most 0.11 eV (10% of its mean size), but for one case whose new search missed the lowest heap, by 2.0 eV.", "energies_eV": {"heaped less flat, for the whole cluster (positive if flat is lower)": {"r²SCAN+rVV10": -1.21, "PBEsol": -1.24, "rev-vdW-DF2": -1.11, "HSE06+D3(BJ)": -1.13}, "binding per atom, against lone adatoms": {"r²SCAN+rVV10": 1.84, "PBEsol": 2.33, "rev-vdW-DF2": 2.08, "HSE06+D3(BJ)": 1.87}, "binding of the last atom, against a lone adatom": {"r²SCAN+rVV10": 2.79, "PBEsol": 3.37, "rev-vdW-DF2": 3.06}, "binding per atom, against free atoms": {"r²SCAN+rVV10": 2.16, "PBEsol": 2.48, "rev-vdW-DF2": 2.42, "HSE06+D3(BJ)": 2.37}, "binding against two clusters, of 2 and 2 atoms": {"r²SCAN+rVV10": 2.61, "PBEsol": 2.68, "rev-vdW-DF2": 2.32, "HSE06+D3(BJ)": 2.51}}, "agreement_on_the_sign": {"heaped less flat, for the whole cluster (positive if flat is lower)": "all 4 methods agree", "binding per atom, against lone adatoms": "all 4 methods agree"}, "structures_in_r²SCAN+rVV10": {"surface_cell_ang": [[11.56, 0.0], [-1.57, 11.45]], "flat": {"shape": "planar", "raised_atoms": 0, "distances_between_neighbours_ang": [2.9, 2.9, 2.94, 2.94, 3.59], "each_atom's_nearest_in_the_slab_ang": ["N 2.97, H 3.02, H 3.09, H 3.34", "H 2.79, H 3.10, H 3.12", "N 2.52, H 2.85, H 2.86", "H 2.73, H 3.13"], "heights_over_the_clean_slab's_highest_atom_but_H_ang": [1.98, 1.34, 1.82, 1.31], "largest_move_of_a_slab_atom_but_H_ang": 0.28, "bader_charge_e": -0.05, "atoms'_Hirshfeld_moments_muB": [0.0, 0.0, 0.0, 0.0], "moment_of_the_cell_muB": 0.0, "highest_filled_and_lowest_empty_level_on_the_mesh_from_the_vacuum_eV": [-4.21, -3.02], "binding_within_the_cluster_lifted_off_and_frozen_eV": 6.02, "binding_of_that_frozen_cluster_to_the_slab_eV": 1.41, "distance_to_its_periodic_image_ang": 8.6, "atoms_from_its_middle_ang": ["Bi 1.19 1.31 0.37", "Bi -1.64 1.52 -0.27", "Bi -1.22 -1.35 0.21", "Bi 1.67 -1.48 -0.30"], "nearest_slab_atoms_ang": ["N -2.43 -2.67 -1.56", "H 1.04 -0.94 -2.90", "H -1.04 0.87 -2.92", "H -2.12 -3.61 -1.28", "H -3.40 -2.47 -1.27", "N 2.60 3.06 -1.57", "H 1.94 3.76 -1.22", "H 3.77 0.84 -1.25", "H -3.99 -0.34 -1.08", "H -0.38 4.20 -1.26", "H 0.14 -4.11 -1.01", "H -2.98 2.57 -3.00", "H 3.19 -2.82 -2.89", "H 3.50 3.19 -1.13"]}, "heaped": {"shape": "three-dimensional", "raised_atoms": 1, "distances_between_neighbours_ang": [2.97, 2.97, 2.97, 2.99, 3.0, 3.01], "each_atom's_nearest_in_the_slab_ang": ["H 3.14, H 3.28", "H 3.12, H 3.21, H 3.33, H 3.34, N 3.50", "H 3.84", "H 3.08, H 3.20, H 3.34, H 3.44, H 3.51"], "heights_over_the_clean_slab's_highest_atom_but_H_ang": [2.97, 1.34, 3.7, 1.2], "largest_move_of_a_slab_atom_but_H_ang": 0.04, "bader_charge_e": 0.08, "atoms'_Hirshfeld_moments_muB": [0.0, 0.0, 0.0, 0.0], "moment_of_the_cell_muB": 0.0, "highest_filled_and_lowest_empty_level_on_the_mesh_from_the_vacuum_eV": [-5.03, -1.94], "binding_within_the_cluster_lifted_off_and_frozen_eV": 7.83, "binding_of_that_frozen_cluster_to_the_slab_eV": 0.82, "distance_to_its_periodic_image_ang": 9.3, "atoms_from_its_middle_ang": ["Bi -1.20 -1.23 0.67", "Bi -0.87 1.28 -0.96", "Bi 0.87 0.78 1.39", "Bi 1.20 -0.84 -1.10"], "nearest_slab_atoms_ang": ["H -0.33 -0.14 -3.68", "H -1.22 -3.19 -1.78", "H 2.09 -2.21 -3.85", "H -2.47 1.73 -3.71", "H -3.38 -1.28 -1.78", "H 0.03 4.35 -1.91", "H 2.18 2.26 -1.90", "N 0.90 3.99 -2.29", "H 4.39 0.39 -1.89", "N 1.58 -1.66 -4.54"]}}, "states_in_HSE06+D3(BJ)": {"flat": {"moment_of_the_cell_muB": 0.0, "highest_filled_and_lowest_empty_level_on_the_mesh_from_the_vacuum_eV": [-4.36, -2.83]}, "heaped": {"moment_of_the_cell_muB": 0.0, "highest_filled_and_lowest_empty_level_on_the_mesh_from_the_vacuum_eV": [-5.26, -1.77]}, "clean slab": {"band_edges_from_the_vacuum_on_a_2x2_mesh_through_Gamma_eV": [-5.44, -0.76]}, "D3's_part_of_heaped_less_flat_which_can_jump_with_coordination_eV": 0.38}, "lone_adatom": {"binding_against_the_free_atom_eV": {"r²SCAN+rVV10": 0.32, "PBEsol": 0.15, "rev-vdW-DF2": 0.34, "HSE06+D3(BJ)": 0.5}, "in_r²SCAN+rVV10": {"each_atom's_nearest_in_the_slab_ang": ["H 3.07, H 3.14, H 3.39, H 3.45"], "heights_over_the_clean_slab's_highest_atom_but_H_ang": [1.25], "largest_move_of_a_slab_atom_but_H_ang": 0.01, "bader_charge_e": 0.03, "atoms'_Hirshfeld_moments_muB": [2.7], "moment_of_the_cell_muB": 3.0, "highest_filled_and_lowest_empty_level_on_the_mesh_from_the_vacuum_eV": [-4.88, -2.83]}}, "free_atom's_unpaired_electrons": {"r²SCAN+rVV10": 3.0, "PBEsol": 3.0, "rev-vdW-DF2": 3.0, "HSE06+D3(BJ)": 3.0}, "clean_slab_in_r²SCAN+rVV10": {"band_edges_from_the_vacuum_on_a_2x2_mesh_through_Gamma_eV": [-4.8, -0.71]}, "other_runs": "Those of the lone adatom, the clean slab and the other references are in this pair's record of two atoms, and each smaller cluster's in its own.", "run_times": ["relaxations with a learned potential, and not DFT, 5 runs (124 atoms): 1 to 36 s each on one shared H100.", "search for a cluster's structures on the learned potential PET-MAD-S v1.6.0 (124 atoms): 776 s on 8 vCPUs (Intel Xeon).", "search for a cluster's structures on the learned potential PET-OMat-S v1.0.0 (124 atoms): 860 s on 8 vCPUs (AMD EPYC).", "r²SCAN+rVV10 points of a first look at a cluster, in the DFT code, 6 runs (124 atoms): 11 to 18 s each on one H100.", "r²SCAN+rVV10 points of a first look at a cluster (first steps chosen on PET-OMat-S v1.0.0, corrected to them), in the DFT code, 4 runs (124 atoms): 19 to 26 s each on one H100.", "r²SCAN+rVV10 points of a first look at a cluster (first steps chosen on PET-MAD-S v1.6.0, corrected to them), in the DFT code, 6 runs (124 atoms): 21 to 34 s each on one H100.", "r²SCAN+rVV10 points that relax a cluster, in the DFT code, 4 runs (124 atoms): 12 to 48 s each on one H100.", "r²SCAN+rVV10 points that relax a cluster (first steps chosen on PET-MAD-S v1.6.0, corrected to them), in the DFT code, 2 runs (124 atoms): 21 s each on one H100.", "r²SCAN+rVV10 points that relax a cluster, with the search for lower states, in the DFT code (124 atoms): 34 s on one H100.", "r²SCAN+rVV10 points that relax a cluster, with the search for lower states (first steps chosen on PET-MAD-S v1.6.0, corrected to them), in the DFT code (124 atoms): 24 s on one H100.", "PBEsol points that relax a cluster, with the search for lower states, in the DFT code (124 atoms): 28 s on one H100.", "rev-vdW-DF2 points that relax a cluster, with the search for lower states, in the DFT code (124 atoms): 21 s on one H100.", "HSE06+D3(BJ) single point of a cluster on its slab, with the search for lower states, in the DFT code, 2 runs (124 atoms): 38 to 39 s each on one H100.", "r²SCAN+rVV10 single points of a cluster lifted off its slab, with the search for lower states, in the DFT code, 2 runs (4 atoms): 10 to 13 s each on one H100.", "PBEsol points that relax a cluster, with the search for lower states (first steps chosen on PET-MAD-S v1.6.0, corrected to them), in the DFT code (124 atoms): 29 s on one H100.", "rev-vdW-DF2 points that relax a cluster, with the search for lower states (first steps chosen on PET-MAD-S v1.6.0, corrected to them), in the DFT code (124 atoms): 23 s on one H100."]}